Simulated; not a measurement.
{"subject": "Diffusion of the W interstitial along the (211) twin boundary of WSi2 (C11b)", "series": ["Interstitials diffusing along the (211) twin boundary of WSi2 (C11b), in which the moving element changes", "Diffusion of the W interstitial along grain boundaries of WSi2 (C11b), in which the boundary changes"], "method": "Plane-wave PAW r²SCAN, at a cutoff of 330 eV, with no spin–orbit coupling, zero-point energy, tunnelling or entropy. The periodic cell has 162 sites and one defect, 8.4 Å from its images. Its size is fixed, as are the atoms at its second boundary, 12.9 Å away. The perfect crystal's cell has 81 sites, and meshes that are about as dense. The perfect crystal's lowest form was also relaxed in r²SCAN in a cell of 432 sites. That changes its lowest energy by -0.39 eV in r²SCAN, -0.32 eV in PBEsol and -0.30 eV in RPBE, and the segregation energies count from there. The perfect crystal's barriers are still the smaller cell's. A learned potential proposed the defect's forms and the hops between them, some of several atoms at once, within about 4.5 Å of the boundary. An optimiser of ours then relaxed on r²SCAN's forces the forms that might be lowest, and the forms and saddles of the lowest routes, aiming at 0.03 eV/Å, on 4 k-points and with a Gaussian smearing of 0.25 eV. Those runs had no spin. Hops in which atoms pass from site to site in a ring round the cell, or that take an antisite about half its width from the rest of the defect, were left out. Each relaxed hop was traced from end to end, in steps that move no atom by more than about 1 Å, so a short one may have no points but its ends and its top. No frequencies were calculated. Each energy is a single point on 27 k-points, with a search for lower electronic states, extrapolated from a smearing of 0.15 eV. There the program solves a few k-points and interpolates to the rest, and the search's trials take a coarser mesh. The other methods are such single points on r²SCAN's deciding structures, on 27 k-points, scaled to their own volume of WSi2: PBEsol (330 eV, lengths × 0.9988) and RPBE (330 eV, lengths × 1.011). Lengths, charges and moments are r²SCAN's. A route is a chain of hops that carries the defect on without end, at least partly along the named direction, and its migration barrier is its highest point over that defect's lowest form. Forms with W on the other element's site, beside an extra atom of that, were sought too, and a barrier counts from one if it's lowest. Hops to them weren't sought systematically, though any that turned up count, and that atom wasn't followed away. The clean boundary has the crystal's composition, and a strongly bound defect may mean that a real one doesn't. Each migration barrier counts from the lowest state in its own cell, so where the boundary binds the mover it can have a higher one than the crystal and still carry more.", "known_errors": "In random cases without a gap, a second search, twice as hard and on another potential, changed the easiest direction's value by 0.03 eV on average (2% of the mean value), and by over 0.1 eV in 4 of 32, and the other direction's by 0.02 eV on average (1% of the mean value), and by over 0.1 eV in 3 of 32. In tests, mostly of metals' grain boundaries, a new search in a cell of about twice the area changed the easiest direction's value by 0.15 eV on average (8% of the mean value), and by over 0.1 eV in 7 of 12, and the other direction's by 0.13 eV on average (6% of the mean value), and by over 0.1 eV in 3 of 11. One ordered boundary or interface at 0 K isn't a real one, which is more disordered and has many routes. In MoSi2 and WSi2 a defect's energy can converge slowly with the cell's size. So a weak binding's sign may differ at a lower coverage. ", "lab_check": "Too few measurements could be compared to pass or fail our migration barriers in conducting compounds. The mean error of r²SCAN was 1.56 eV for 3 loosely measured activation energies of guests in films of TiN (205% of their size, with all of ours too high). Such measurements disagree widely, and a film may have open gaps between its grains.", "clean_boundary": {"method": "r²SCAN", "crystal": "C11b", "disorientation_deg": 42.16, "energy_J_m2": 1.596, "excess_volume_A": 0.22, "work_of_separation_J_m2": 3.33, "roomiest_hole_radius_A": 2.23, "roomiest_hole_radius_in_the_bulk_A": 1.74, "repeat_in_coincidence_cells": 1, "found_by": "A search of 1,173 trials on interatomic potentials, ranked by the learned PET-MAD, varied the grains' slide, the boundary's number of atoms and its repeat, at the crystal's composition. r²SCAN relaxed the lowest candidates, and this is the lowest of those that ended soundly, or the simplest that ties with it."}, "doubts": ["Some of these results are doubtful; see the notes after them."], "in_the_perfect_crystal": [{"defect": "the W interstitial", "searched": {"PET-MAD": {"starts": 135, "forms": 4, "paths": 828}, "r²SCAN": {"forms": 6, "paths": 6, "further_tops_looked_at": 7}}, "forms": [{"form": "A", "atoms_between_sites": ["Si", "W"], "W_atom_farthest_off_a_site": {"neighbours_A": {"Si": [2.35, 2.36, 2.36, 2.38, 2.73], "W": [2.51, 2.51, 2.81]}, "next_atom_beyond_those_A": 3.3, "Voronoi_volume_A3": 13.1, "from_the_nearest_W_site_A": 2.22}, "host_atoms_well_off_their_sites": 2, "over_the_lowest_form_eV": {"r²SCAN": 0.0}}, {"form": "B", "antisites": ["W on Si"], "atoms_between_sites": ["Si", "Si"], "W_atom_farthest_off_a_site": {"neighbours_A": {"Si": [2.48, 2.48, 2.82, 2.82, 2.82, 2.82], "W": [2.71, 2.71, 2.71, 2.71, 2.92]}, "next_atom_beyond_those_A": 3.19, "Voronoi_volume_A3": 14.7, "from_the_nearest_W_site_A": 2.44}, "host_atoms_well_off_their_sites": 3, "over_the_lowest_form_eV": {"r²SCAN": 0.19}}, {"form": "C", "antisites": ["W on Si"], "atoms_between_sites": ["Si"], "W_atom_farthest_off_a_site": {"neighbours_A": {"Si": [2.58, 2.6, 2.63, 2.63, 2.64, 2.64, 2.64, 3.21, 3.24], "W": [2.63, 2.73, 2.74, 2.74, 2.74]}, "next_atom_beyond_those_A": 4.09, "Voronoi_volume_A3": 13.4, "from_the_nearest_W_site_A": 2.55, "moment_muB": 0.44}, "host_atoms_well_off_their_sites": 2, "over_the_lowest_form_eV": {"r²SCAN": 0.84}}, {"form": "D", "antisites": ["W on Si"], "atoms_between_sites": ["Si", "Si"], "W_atom_farthest_off_a_site": {"neighbours_A": {"Si": [2.4, 2.46, 2.54, 2.67, 2.72, 2.85, 2.87], "W": [2.47, 2.65, 2.7, 2.86, 2.98]}, "next_atom_beyond_those_A": 3.54, "Voronoi_volume_A3": 13.3, "from_the_nearest_W_site_A": 2.21}, "host_atoms_well_off_their_sites": 2, "over_the_lowest_form_eV": {"r²SCAN": 0.94}}, {"form": "E", "antisites": ["W on Si"], "atoms_between_sites": ["Si"], "W_atom_farthest_off_a_site": {"neighbours_A": {"Si": [2.54, 2.55, 2.61, 2.69, 2.7, 2.88, 3.12, 3.15], "W": [2.55, 2.57, 2.75, 2.76, 2.77]}, "next_atom_beyond_those_A": 3.46, "Voronoi_volume_A3": 13.6, "from_the_nearest_W_site_A": 2.43}, "host_atoms_well_off_their_sites": 2, "over_the_lowest_form_eV": {"r²SCAN": 1.75}}, {"form": "F", "atoms_between_sites": ["Si", "Si", "W"], "W_atom_farthest_off_a_site": {"neighbours_A": {"Si": [2.12, 2.12, 2.63, 2.64, 2.64, 2.64], "W": [2.5, 2.5]}, "next_atom_beyond_those_A": 3.17, "Voronoi_volume_A3": 12.4, "from_the_nearest_W_site_A": 2.26, "Bader_charge_e": -1.07}, "host_atoms_well_off_their_sites": 1, "over_the_lowest_form_eV": {"r²SCAN": 1.83}}], "main_hops": [{"hop": 1, "between_forms": ["A", "A"], "atoms_that_move_A": [["Si", 1.45], ["Si", 1.45], ["W", 1.36]], "Si_at_the_top": {"neighbours_A": {"W": [2.28, 2.43, 2.43, 2.51], "Si": [2.34, 2.34, 2.55, 2.71]}, "next_atom_beyond_those_A": 3.21, "Voronoi_volume_A3": 12.5, "Bader_charge_e": 0.24}, "top_over_its_two_ends_eV": {"r²SCAN": [0.74, 0.74]}, "top_over_the_lowest_form_eV": {"r²SCAN": 0.74}}, {"hop": 2, "between_forms": ["A", "D"], "atoms_that_move_A": [["Si", 1.15], ["Si", 0.93]], "Si_at_the_top": {"neighbours_A": {"Si": [2.21, 2.21, 2.24, 2.3], "W": [2.41, 2.42, 2.51]}, "next_atom_beyond_those_A": 2.99, "Voronoi_volume_A3": 11.5}, "top_over_its_two_ends_eV": {"r²SCAN": [0.95, 0.01]}, "top_over_the_lowest_form_eV": {"r²SCAN": 0.95}}, {"hop": 3, "between_forms": ["D", "D"], "atoms_that_move_A": [["Si", 1.56], ["Si", 1.56], ["Si", 0.83], ["Si", 0.83]], "Si_at_the_top": {"neighbours_A": {"Si": [2.22, 2.25, 2.29, 2.32], "W": [2.43, 2.46, 2.49]}, "next_atom_beyond_those_A": 2.99, "Voronoi_volume_A3": 11.9}, "top_over_its_two_ends_eV": {"r²SCAN": [0.71, 0.71]}, "top_over_the_lowest_form_eV": {"r²SCAN": 1.65}}], "lowest_route_in_any_direction": {"hops_in_a_repeat": 4, "repeat_A": 3.21, "highest_hop": 3, "migration_barrier_eV": {"r²SCAN": 1.65, "PBEsol": 1.58, "RPBE": 1.55}}}], "at_the_boundary": [{"defect": "the W interstitial", "searched": {"PET-MAD": {"starts": 232, "forms": 25, "paths": 1251}, "r²SCAN": {"forms": 10, "paths": 10, "further_tops_looked_at": 27}}, "forms": [{"form": "A", "antisites": ["W on Si"], "atoms_between_sites": ["Si", "Si"], "W_atom_farthest_off_a_site": {"height_A": 0.0, "neighbours_A": {"Si": [2.59, 2.62, 2.62, 2.74, 2.74, 3.18, 3.18], "W": [2.68, 2.68, 2.74, 2.83, 3.18, 3.18]}, "next_atom_beyond_those_A": 3.72, "Voronoi_volume_A3": 15.5, "from_the_nearest_W_site_A": 2.61, "Bader_charge_e": 0.38}, "host_atoms_well_off_their_sites": 3, "over_the_lowest_form_eV": {"r²SCAN": 0.0}}, {"form": "B", "antisites": ["W on Si"], "atoms_between_sites": ["Si", "Si"], "W_atom_farthest_off_a_site": {"height_A": 0.0, "neighbours_A": {"Si": [2.6, 2.63, 2.63, 2.74, 2.74, 3.19, 3.19], "W": [2.67, 2.67, 2.72, 2.87, 3.19, 3.19]}, "next_atom_beyond_those_A": 3.72, "Voronoi_volume_A3": 15.5, "from_the_nearest_W_site_A": 2.61, "Bader_charge_e": 0.39}, "host_atoms_well_off_their_sites": 3, "over_the_lowest_form_eV": {"r²SCAN": 0.2}}, {"form": "C", "atoms_between_sites": ["W"], "W_atom_farthest_off_a_site": {"height_A": 0.02, "neighbours_A": {"Si": [2.27, 2.35, 2.37, 2.37, 2.42]}, "next_atom_beyond_those_A": 2.67, "Voronoi_volume_A3": 12.5, "from_the_nearest_W_site_A": 2.34, "Bader_charge_e": -0.53}, "host_atoms_well_off_their_sites": 1, "over_the_lowest_form_eV": {"r²SCAN": 0.37}}, {"form": "D", "atoms_between_sites": ["Si", "W"], "W_atom_farthest_off_a_site": {"height_A": 0.02, "neighbours_A": {"Si": [2.32, 2.36, 2.37, 2.39, 2.41]}, "next_atom_beyond_those_A": 2.68, "Voronoi_volume_A3": 12.7, "from_the_nearest_W_site_A": 2.34, "Bader_charge_e": -0.31}, "host_atoms_well_off_their_sites": 1, "over_the_lowest_form_eV": {"r²SCAN": 0.42}}, {"form": "E", "antisites": ["W on Si"], "atoms_between_sites": ["Si"], "W_atom_farthest_off_a_site": {"height_A": 0.0, "neighbours_A": {"Si": [2.46, 2.57, 2.57, 2.75, 2.75], "W": [2.61, 2.61, 2.82, 3.0]}, "next_atom_beyond_those_A": 3.18, "Voronoi_volume_A3": 15.2, "from_the_nearest_W_site_A": 2.51, "Bader_charge_e": 0.31}, "host_atoms_well_off_their_sites": 2, "over_the_lowest_form_eV": {"r²SCAN": 0.52}}, {"form": "F", "atoms_between_sites": ["Si", "Si", "Si", "W"], "W_atom_farthest_off_a_site": {"height_A": 1.01, "neighbours_A": {"Si": [2.34, 2.35, 2.52, 2.53, 2.55], "W": [2.47, 2.64]}, "next_atom_beyond_those_A": 3.1, "Voronoi_volume_A3": 14.3, "from_the_nearest_W_site_A": 2.19}, "host_atoms_well_off_their_sites": 3, "over_the_lowest_form_eV": {"r²SCAN": 0.53}}, {"form": "G", "antisites": ["W on Si"], "atoms_between_sites": ["Si", "Si"], "W_atom_farthest_off_a_site": {"height_A": 0.74, "neighbours_A": {"Si": [2.29, 2.64, 2.65, 2.68, 2.89, 2.99], "W": [2.64, 2.7, 2.79, 3.02]}, "next_atom_beyond_those_A": 3.16, "Voronoi_volume_A3": 15.3, "from_the_nearest_W_site_A": 2.49}, "host_atoms_well_off_their_sites": 3, "over_the_lowest_form_eV": {"r²SCAN": 1.09}}, {"form": "H", "atoms_between_sites": ["Si", "Si", "W"], "W_atom_farthest_off_a_site": {"height_A": 0.73, "neighbours_A": {"Si": [2.29, 2.46, 2.54, 2.58, 2.68], "W": [2.56, 2.77]}, "next_atom_beyond_those_A": 2.98, "Voronoi_volume_A3": 14.5, "from_the_nearest_W_site_A": 2.36, "Bader_charge_e": -0.08}, "host_atoms_well_off_their_sites": 3, "over_the_lowest_form_eV": {"r²SCAN": 1.17}}, {"form": "I", "atoms_between_sites": ["Si", "Si", "W"], "W_atom_farthest_off_a_site": {"height_A": 0.99, "neighbours_A": {"Si": [2.22, 2.29, 2.49, 2.61, 2.62], "W": [2.52, 2.64]}, "next_atom_beyond_those_A": 2.9, "Voronoi_volume_A3": 13.5, "from_the_nearest_W_site_A": 2.2, "Bader_charge_e": -0.45}, "host_atoms_well_off_their_sites": 2, "over_the_lowest_form_eV": {"r²SCAN": 1.44}}], "main_hops": [{"hop": 1, "between_forms": ["F", "G"], "atoms_that_move_A": [["Si", 1.47], ["W", 1.47], ["Si", 1.35]], "Si_at_the_top": {"height_A": 1.07, "neighbours_A": {"Si": [2.16, 2.43, 2.54, 2.76, 2.83], "W": [2.37, 2.47, 2.67, 2.77, 2.84]}, "next_atom_beyond_those_A": 3.19, "Voronoi_volume_A3": 12.7}, "top_over_its_two_ends_eV": {"r²SCAN": [1.03, 0.47]}, "top_over_the_lowest_form_eV": {"r²SCAN": 1.56}}, {"hop": 2, "between_forms": ["C", "H"], "atoms_that_move_A": [["Si", 1.9], ["W", 1.47], ["Si", 0.96]], "Si_at_the_top": {"height_A": 1.39, "neighbours_A": {"Si": [2.3, 2.36, 2.4], "W": [2.46, 2.48, 2.57, 2.68, 2.84]}, "next_atom_beyond_those_A": 3.15, "Voronoi_volume_A3": 13.4, "Bader_charge_e": -0.23}, "top_over_its_two_ends_eV": {"r²SCAN": [1.24, 0.44]}, "top_over_the_lowest_form_eV": {"r²SCAN": 1.61}}, {"hop": 3, "between_forms": ["C", "G"], "atoms_that_move_A": [["Si", 2.5], ["W", 1.67], ["Si", 1.21]], "Si_at_the_top": {"height_A": 0.82, "neighbours_A": {"Si": [2.15], "W": [2.37, 2.41, 2.42, 2.56]}, "next_atom_beyond_those_A": 2.91, "Voronoi_volume_A3": 13.8}, "top_over_its_two_ends_eV": {"r²SCAN": [1.39, 0.67]}, "top_over_the_lowest_form_eV": {"r²SCAN": 1.76}}, {"hop": 4, "between_forms": ["H", "I"], "atoms_that_move_A": [["W", 3.18], ["Si", 2.25], ["Si", 1.22], ["Si", 1.08]], "W_at_the_top": {"height_A": 0.69, "neighbours_A": {"Si": [2.29, 2.38, 2.41], "W": [2.51, 2.59, 2.59]}, "next_atom_beyond_those_A": 3.09, "Voronoi_volume_A3": 14.8, "Bader_charge_e": -0.34}, "top_over_its_two_ends_eV": {"r²SCAN": [1.52, 1.25]}, "top_over_the_lowest_form_eV": {"r²SCAN": 2.69}}], "lowest_route_along_[1-20]": {"hops_in_a_repeat": 5, "repeat_A": {"[1-20]": 2.15, "[21-5]": 3.97}, "highest_hop": 4, "migration_barrier_eV": {"r²SCAN": 2.69, "PBEsol": 2.67, "RPBE": 2.49}}, "lowest_route_along_[21-5]": {"hops_in_a_repeat": 5, "repeat_A": {"[1-20]": 2.15, "[21-5]": 3.97}, "highest_hop": 4, "migration_barrier_eV": {"r²SCAN": 2.69, "PBEsol": 2.67, "RPBE": 2.49}}}], "result": {"in the perfect crystal": {"migration_barrier_eV": {"r²SCAN": 1.65, "PBEsol": 1.58, "RPBE": 1.55}}, "along [1-20]": {"migration_barrier_eV": {"r²SCAN": 2.69, "PBEsol": 2.67, "RPBE": 2.49}}, "along [21-5]": {"migration_barrier_eV": {"r²SCAN": 2.69, "PBEsol": 2.67, "RPBE": 2.49}}, "segregation_energy_eV_negative_if_bound": {"r²SCAN": -5.55, "PBEsol": -5.57, "RPBE": -5.23}, "easiest_top_over_the_lowest_state_in_the_perfect_crystal_eV": {"r²SCAN": -2.86, "PBEsol": -2.9, "RPBE": -2.74}, "easiest_direction_less_the_perfect_crystal_eV": {"r²SCAN": 1.04, "PBEsol": 1.1, "RPBE": 0.95}, "agreement": "The methods agree on the sign. In r²SCAN, PBEsol and RPBE the migration barrier is higher along the boundary. They span 0.15 eV, or 14% of the largest.", "with_the_segregation_energy_counted": {"about": "That difference plus the segregation energy is the change in the activation energy of the flux that this defect carries, while it's dilute and in equilibrium with the perfect crystal. A strongly bound one soon fills its sites, and then gains less. Another defect may carry more.", "easiest_direction_less_the_perfect_crystal_eV": {"r²SCAN": -4.51, "PBEsol": -4.48, "RPBE": -4.28}, "agreement": "The methods agree on the sign. In r²SCAN, PBEsol and RPBE that flux has a lower activation energy along the boundary. They span 0.23 eV, or 5% of the largest."}, "log10_rates": {"about": "The common logarithm of (kT/h) exp(−E/kT), per second, with that migration barrier as E. The prefactor is assumed, and entropies and correlation are left out, so it may be off by a few powers of ten. It's for a defect that is already there.", "at_100_C": {"easiest direction": {"r²SCAN": -23.4, "PBEsol": -23.2, "RPBE": -20.7, "spread": 2.7}, "perfect crystal": {"r²SCAN": -9.4, "PBEsol": -8.4, "RPBE": -8.0, "spread": 1.4}}, "at_400_C": {"easiest direction": {"r²SCAN": -7.0, "PBEsol": -6.8, "RPBE": -5.5, "spread": 1.5}, "perfect crystal": {"r²SCAN": 0.8, "PBEsol": 1.3, "RPBE": 1.5, "spread": 0.7}}}}, "structures": {"of": "the W interstitial, at the boundary, relaxed in r²SCAN", "cell_A": [[9.3358, 3.9674, 0.0], [-2.8725, 7.9348, 0.0], [0.0, 0.0, 25.8618]], "boundary_at_z_A": 12.93, "symbols": "Si Si Si Si Si Si Si Si Si Si Si Si Si Si Si Si Si Si W W W W W W W W W Si Si Si Si Si Si Si Si Si Si Si Si Si Si Si Si Si Si Si Si Si Si Si Si Si Si Si Si Si Si Si Si Si Si Si Si Si Si Si Si Si Si Si Si Si Si Si Si Si Si Si Si Si Si Si Si Si Si Si Si Si Si Si Si Si Si Si Si Si Si Si Si Si Si Si Si Si Si Si Si Si Si Si Si Si Si Si Si Si Si W W W W W W W W W W W W W W W W W W W W W W W W W W W W W W W W W W W W W W W W W W W W W W", "lowest_form_A": [[1.05, 0.14, 0.0], [3.85, -2.56, 0.0], [2.86, 1.69, 1.21], [5.04, 0.48, 1.99], [5.04, 0.48, 23.87], [2.86, 1.69, 24.65], [3.21, 4.11, 0.0], [6.0, 1.41, 0.0], [5.01, 5.66, 1.21], [7.2, 4.45, 1.99], [7.2, 4.45, 23.87], [5.01, 5.66, 24.65], [5.36, 8.08, 0.0], [8.16, 5.38, 0.0], [7.16, 9.62, 1.21], [9.35, 8.41, 1.99], [9.35, 8.41, 23.87], [7.16, 9.62, 24.65], [5.83, -1.08, 0.0], [2.89, -0.89, 1.57], [2.89, -0.89, 24.29], [7.98, 2.88, 0.0], [5.04, 3.08, 1.57], [5.04, 3.08, 24.29], [10.14, 6.85, 0.0], [7.2, 7.05, 1.57], [7.2, 7.05, 24.29], [5.06, -2.06, 2.43], [2.13, 0.74, 3.41], [4.31, 2.17, 3.84], [4.3, -2.95, 4.81], [1.44, 2.44, 5.23], [3.58, 1.27, 6.2], [3.59, -1.27, 6.66], [5.73, -2.44, 7.63], [2.86, 2.95, 8.06], [2.87, -2.18, 9.01], [5.03, -0.75, 9.45], [2.09, 2.07, 10.45], [2.16, -0.5, 10.87], [4.35, -1.68, 11.67], [8.45, 3.62, 13.99], [3.3, 2.57, 12.93], [4.35, -1.68, 14.19], [2.16, -0.5, 14.99], [2.09, 2.07, 15.41], [5.03, -0.75, 16.41], [2.87, -2.18, 16.85], [2.86, 2.95, 17.8], [5.73, -2.44, 18.23], [3.59, -1.27, 19.2], [3.58, 1.27, 19.66], [1.44, 2.44, 20.63], [4.3, -2.95, 21.05], [4.31, 2.17, 22.02], [2.13, 0.74, 22.46], [5.06, -2.06, 23.43], [7.22, 1.9, 2.43], [4.28, 4.71, 3.41], [6.46, 6.14, 3.84], [6.45, 1.01, 4.82], [3.59, 6.41, 5.24], [5.73, 5.24, 6.21], [5.73, 2.7, 6.67], [7.89, 1.52, 7.61], [5.01, 6.92, 8.09], [4.99, 1.79, 9.02], [7.14, 3.19, 9.42], [4.23, 6.06, 10.51], [4.25, 3.48, 10.89], [6.35, 2.27, 11.73], [8.45, 3.62, 11.87], [5.5, 6.54, 12.93], [6.35, 2.27, 14.13], [4.25, 3.48, 14.97], [4.23, 6.06, 15.36], [7.14, 3.19, 16.44], [4.99, 1.79, 16.84], [5.01, 6.92, 17.78], [7.89, 1.52, 18.25], [5.73, 2.7, 19.19], [5.73, 5.24, 19.65], [3.59, 6.41, 20.62], [6.45, 1.01, 21.05], [6.46, 6.14, 22.02], [4.28, 4.71, 22.45], [7.22, 1.9, 23.43], [9.37, 5.87, 2.43], [6.43, 8.68, 3.41], [8.62, 10.11, 3.84], [8.61, 4.98, 4.81], [5.75, 10.37, 5.24], [7.89, 9.2, 6.2], [7.89, 6.66, 6.66], [10.05, 5.5, 7.57], [7.18, 10.88, 8.04], [7.15, 5.76, 9.02], [9.35, 7.18, 9.48], [6.5, 9.92, 10.38], [6.47, 7.43, 10.9], [8.59, 6.26, 11.77], [10.45, 7.79, 12.93], [7.82, 10.47, 12.93], [8.59, 6.26, 14.1], [6.47, 7.43, 14.96], [6.5, 9.92, 15.48], [9.35, 7.18, 16.39], [7.15, 5.76, 16.84], [7.18, 10.88, 17.82], [10.05, 5.5, 18.29], [7.89, 6.66, 19.2], [7.89, 9.2, 19.67], [5.74, 10.37, 20.62], [8.61, 4.98, 21.05], [8.62, 10.11, 22.02], [6.43, 8.68, 22.45], [9.37, 5.87, 23.44], [2.14, 3.31, 2.94], [4.3, -0.4, 4.33], [1.44, -0.13, 5.74], [5.74, 0.14, 7.15], [2.85, 0.4, 8.55], [5.03, -3.31, 9.93], [1.38, 1.05, 12.93], [4.23, 0.88, 14.54], [5.03, -3.31, 15.93], [2.85, 0.4, 17.31], [5.74, 0.14, 18.71], [1.44, -0.13, 20.12], [4.3, -0.4, 21.53], [2.14, 3.31, 22.92], [4.3, 7.28, 2.95], [6.46, 3.57, 4.33], [3.58, 3.84, 5.74], [7.9, 4.1, 7.14], [5.01, 4.36, 8.55], [7.17, 0.64, 10.0], [6.37, 4.85, 11.31], [3.47, 5.06, 12.93], [6.37, 4.85, 14.55], [7.17, 0.64, 15.86], [5.01, 4.35, 17.31], [7.9, 4.1, 18.72], [3.58, 3.84, 20.12], [6.46, 3.57, 21.53], [4.3, 7.28, 22.91], [6.45, 11.25, 2.95], [8.61, 7.54, 4.33], [5.74, 7.8, 5.75], [10.04, 8.06, 7.14], [7.18, 8.32, 8.55], [9.34, 4.62, 9.92], [8.64, 8.82, 11.32], [5.75, 9.08, 12.93], [8.64, 8.82, 14.55], [9.34, 4.62, 15.94], [7.18, 8.32, 17.31], [10.04, 8.07, 18.72], [5.74, 7.8, 20.11], [8.61, 7.54, 21.54], [6.45, 11.25, 22.91], [6.16, -0.05, 12.93], [4.23, 0.88, 11.32]], "top_of_the_easiest_route_A": [[1.05, 0.14, 0.0], [3.85, -2.56, 0.0], [2.86, 1.69, 1.21], [5.04, 0.48, 1.99], [5.04, 0.48, 23.87], [2.86, 1.69, 24.65], [3.21, 4.11, 0.0], [6.0, 1.41, 0.0], [5.01, 5.66, 1.21], [7.2, 4.45, 1.99], [7.2, 4.45, 23.87], [5.01, 5.66, 24.65], [5.36, 8.08, 0.0], [8.16, 5.38, 0.0], [7.16, 9.62, 1.21], [9.35, 8.41, 1.99], [9.35, 8.41, 23.87], [7.16, 9.62, 24.65], [5.83, -1.08, 0.0], [2.89, -0.89, 1.57], [2.89, -0.89, 24.29], [7.98, 2.88, 0.0], [5.04, 3.08, 1.57], [5.04, 3.08, 24.29], [10.14, 6.85, 0.0], [7.2, 7.05, 1.57], [7.2, 7.05, 24.29], [5.07, -2.07, 2.42], [2.14, 0.73, 3.4], [4.33, 2.16, 3.84], [4.32, -2.97, 4.8], [1.46, 2.42, 5.23], [3.62, 1.25, 6.18], [3.62, -1.3, 6.64], [5.78, -2.47, 7.58], [2.92, 2.93, 8.03], [2.89, -2.2, 9.01], [5.07, -0.79, 9.44], [2.25, 1.95, 10.29], [2.16, -0.51, 10.89], [4.27, -1.64, 11.74], [6.5, -0.25, 12.24], [3.39, 2.58, 12.92], [5.3, -1.09, 14.16], [2.14, -0.48, 14.97], [2.05, 2.12, 15.44], [4.9, -0.73, 16.51], [2.79, -2.14, 16.84], [2.83, 2.96, 17.83], [5.72, -2.41, 18.32], [3.54, -1.25, 19.21], [3.55, 1.29, 19.68], [1.41, 2.45, 20.63], [4.28, -2.94, 21.06], [4.3, 2.18, 22.03], [2.11, 0.75, 22.46], [5.06, -2.06, 23.44], [7.23, 1.9, 2.42], [4.3, 4.7, 3.4], [6.48, 6.13, 3.84], [6.48, 1.0, 4.8], [3.62, 6.39, 5.23], [5.77, 5.22, 6.19], [5.78, 2.68, 6.66], [7.93, 1.5, 7.59], [5.06, 6.9, 8.05], [5.07, 1.76, 9.01], [7.25, 3.19, 9.47], [4.34, 5.98, 10.41], [4.38, 3.44, 10.88], [6.53, 2.29, 11.75], [8.33, 3.79, 13.08], [5.73, 6.53, 12.92], [6.41, 2.25, 14.14], [4.25, 3.53, 14.96], [4.32, 6.02, 15.49], [7.14, 3.23, 16.4], [4.97, 1.83, 16.86], [4.99, 6.94, 17.83], [7.85, 1.54, 18.24], [5.71, 2.72, 19.22], [5.71, 5.25, 19.68], [3.58, 6.42, 20.64], [6.44, 1.03, 21.06], [6.45, 6.15, 22.02], [4.27, 4.72, 22.46], [7.21, 1.91, 23.44], [9.38, 5.87, 2.42], [6.45, 8.67, 3.4], [8.64, 10.1, 3.84], [8.63, 4.97, 4.81], [5.77, 10.36, 5.23], [7.92, 9.18, 6.19], [7.92, 6.64, 6.65], [10.08, 5.46, 7.6], [7.21, 10.85, 8.05], [7.21, 5.73, 9.01], [9.35, 7.13, 9.41], [6.46, 9.98, 10.46], [6.52, 7.43, 10.86], [8.57, 6.11, 11.76], [10.56, 7.33, 11.84], [7.74, 10.48, 12.92], [8.62, 6.32, 14.16], [6.37, 7.46, 15.0], [6.33, 10.03, 15.43], [9.29, 7.21, 16.42], [7.14, 5.78, 16.84], [7.14, 10.91, 17.81], [9.99, 5.51, 18.25], [7.86, 6.68, 19.21], [7.86, 9.22, 19.67], [5.72, 10.39, 20.62], [8.59, 5.0, 21.05], [8.6, 10.12, 22.02], [6.42, 8.69, 22.46], [9.36, 5.88, 23.43], [2.15, 3.31, 2.94], [4.32, -0.41, 4.32], [1.46, -0.15, 5.73], [5.78, 0.11, 7.12], [2.93, 0.34, 8.51], [5.07, -3.36, 9.9], [4.34, 0.86, 11.31], [1.4, 1.07, 12.86], [4.17, 1.01, 14.61], [4.98, -3.3, 16.1], [2.81, 0.42, 17.36], [5.71, 0.16, 18.76], [1.4, -0.11, 20.14], [4.29, -0.39, 21.55], [2.13, 3.32, 22.93], [4.31, 7.28, 2.94], [6.48, 3.56, 4.32], [3.62, 3.82, 5.73], [7.92, 4.07, 7.12], [5.07, 4.33, 8.53], [7.22, 0.62, 9.94], [6.5, 4.82, 11.3], [3.77, 5.11, 12.78], [6.42, 4.84, 14.56], [7.12, 0.66, 15.92], [4.99, 4.39, 17.34], [7.86, 4.12, 18.74], [3.57, 3.85, 20.15], [6.45, 3.58, 21.55], [4.29, 7.29, 22.93], [6.46, 11.24, 2.94], [8.63, 7.52, 4.32], [5.77, 7.79, 5.73], [10.08, 8.04, 7.12], [7.2, 8.3, 8.52], [9.4, 4.59, 9.88], [8.62, 8.8, 11.29], [5.7, 9.03, 12.9], [8.39, 8.85, 14.64], [9.3, 4.64, 15.9], [7.12, 8.34, 17.36], [10.0, 8.09, 18.75], [5.71, 7.82, 20.14], [8.6, 7.55, 21.55], [6.44, 11.25, 22.93], [4.22, -3.14, 13.62]]}, "notes_on_the_results": {"doubts": ["For the W interstitial, at the boundary: its lowest form has an atom on another element's site, and might come apart.", "For the W interstitial, at the boundary: its route along [1-20] passes a form with an atom on another element's site, and such routes weren't sought systematically.", "For the W interstitial, at the boundary: its route along [21-5] passes a form with an atom on another element's site, and such routes weren't sought systematically.", "For the W interstitial, at the boundary: its highest hop along [1-20] moves 4 atoms at once, by 7.7 Å in all, in a cell only 8.4 Å wide, so its barrier may depend on that width.", "For the W interstitial, at the boundary: its highest hop along [21-5] moves 4 atoms at once, by 7.7 Å in all, in a cell only 8.4 Å wide, so its barrier may depend on that width.", "For the W interstitial, in the perfect crystal: its route in any direction passes a form with an atom on another element's site, and such routes weren't sought systematically."]}, "run_times": ["search for forms and paths on the learned potential PET-MAD (163 atoms): 6,250 s on 16 vCPUs (Intel Xeon).", "r²SCAN relaxations of forms, paths and saddles in the DFT code, 42 runs (82 to 163 atoms): 37 to 9,641 s each on 8 vCPUs (AMD EPYC, Intel Xeon).", "search for forms and paths on the learned potential PET-MAD, 22 runs (82 to 163 atoms): 4 to 3,043 s each on 8 vCPUs (AMD EPYC, Intel Xeon).", "r²SCAN single point, with a search for lower electronic states, in the DFT code, 13 runs (163 atoms): 311 to 571 s each on 16 vCPUs (AMD EPYC, Intel Xeon).", "PBEsol stresses of the perfect crystal, for its lattice, in the DFT code (3 atoms): 22 s on 16 vCPUs (AMD EPYC).", "PBEsol single point, with a search for lower electronic states, in the DFT code, 2 runs (163 atoms): 267 to 305 s each on 16 vCPUs (Intel Xeon).", "RPBE stresses of the perfect crystal, for its lattice, in the DFT code (3 atoms): 25 s on 16 vCPUs (AMD EPYC).", "RPBE single point, with a search for lower electronic states, in the DFT code, 2 runs (163 atoms): 225 to 320 s each on 16 vCPUs (Intel Xeon).", "r²SCAN single point, with a search for lower electronic states, in the DFT code (162 atoms): 24 s on one H200.", "PBEsol single point, with a search for lower electronic states, in the DFT code (162 atoms): 15 s on one H200.", "RPBE single point, with a search for lower electronic states, in the DFT code, 3 runs (162 to 433 atoms): 17 to 31 s each on one H100.", "r²SCAN single point, with a search for lower electronic states, in the DFT code, 11 runs (81 to 82 atoms): 187 to 1,083 s each on 8 vCPUs (AMD EPYC, Intel Xeon).", "PBEsol single point, with a search for lower electronic states, in the DFT code, 4 runs (81 to 82 atoms): 87 to 208 s each on 8 vCPUs (AMD EPYC, Intel Xeon).", "RPBE single point, with a search for lower electronic states, in the DFT code, 4 runs (81 to 82 atoms): 119 to 269 s each on 8 vCPUs (AMD EPYC, Intel Xeon).", "r²SCAN relaxation (82 atoms): 35 s on 8 vCPUs (AMD EPYC).", "r²SCAN relaxation (433 atoms): 20 s on one H100.", "r²SCAN single point, with a search for lower electronic states, in the DFT code, 2 runs (432 to 433 atoms): 51 to 75 s each on one H100.", "PBEsol single point, with a search for lower electronic states, in the DFT code, 2 runs (432 to 433 atoms): 20 to 29 s each on one H100."]}